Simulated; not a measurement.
{"material": "I-42d AgAlSe₂(101) on Ia-3d Gd₃Ga₅O₁₂(110)", "family": "junctions of semiconductors and insulators", "design": {"substrate": "Gd3Ga5O12", "film": "AgAlSe2", "fit": 1}, "method": "One abrupt interface between two stoichiometric slabs in vacuum, at 0 K, with the film strained to the substrate. Indices are on the axes of each space group's standard setting. Each crystal was relaxed beforehand in r²SCAN+rVV10 in VASP. The learned potential PET-MAD ranked its faces and endings, and with D3 chose the arrangement, and but for magnetic metals and some other magnets set the film's thinning and inner displacements and each slab's far face, which DFT holds as they are. r²SCAN+rVV10 in our DFT code (PAW, 480 eV, dipole correction) relaxed up to 6 Å on each side of the interface, and the same atoms of each slab alone, for up to three pairs of endings. The values are those of the pair with the highest work of separation less the cost of its two cuts, which is the potential's less what the bare slabs gain in DFT. Band edges are those of the unstrained bulk crystals in HSE06, plus any spin–orbit shift from r²SCAN in VASP, lined up by the atoms' potentials in each slab's middle, and followed to the interface along any field there.", "check_against_measurements": {"summary": "The valence offsets were compared with published measurements on 103 pairs, whatever face was measured, and the conduction offsets on 40, many of them derived from measured gaps. They were 0.91 and 0.93 eV off (root mean square). Half of the valence offsets were within 0.38 eV, but 19 missed by over 1 eV, and the worst by 3.9 eV. Sorted afterwards, those with a face that is said to be made neutral by a partly filled plane, or with a warning of a field, did no better than predicting no change, and those with a gap of over 6 eV were about 1.2 eV off. The work and the dipole are unchecked. About a fifth of the library was added after this comparison: most of its magnets, ordered alloys and semimetals, every crystal of over 24 atoms, and those with Pr, Nd or a noble gas.", "properties": {"valence offset": {"bar": "missed, with a mean error in a change of 0.92 eV, against a bar of 0.35 and 1.76 for predicting no change", "least_change_taken_as_resolved": "0.95 eV"}, "conduction offset": {"bar": "missed, with a mean error in a change of 0.70 eV, against a bar of 0.35 and 1.42 for predicting no change", "least_change_taken_as_resolved": "0.95 eV"}}}, "known_limit": "Where our DFT code holds a lanthanide's 4f shell in the core, it uses pslibrary's PAW files with an added f projector. That projector was set by agreement with VASP, so a repeat in VASP isn't wholly independent. Our DFT code often warns that a k-mesh, which is shifted off Γ, lacks the crystal's symmetry. For 107 bulk crystals with that warning, the HSE06 gaps were within 0.1 eV of VASP's. Its effect on the slabs is untested.", "warnings": ["The 4f electrons of Gd are held in the core, as for a trivalent atom, by pslibrary's PAW files with an added f projector that was set by agreement with VASP.", "Only those faces of Gd₃Ga₅O₁₂ that have small cells were tried, so it may have one of lower energy.", "Nothing tests how far the two crystals would react in time, or whether this interface could be grown. Other faces, endings or oxygen contents can give very different values."], "caution": "Some of these results are doubtful; see the notes after them.", "substrate": {"formula": "Gd3Ga5O12", "space_group": "Ia-3d", "lattice_lengths_A": [12.321, 12.321, 12.321], "face": "(110)", "cells_in_the_ending": 1, "outer_planes_before_relaxing": "O, GdGa at 0.4 Å, O₃ at 0.9 Å, Gd₂Ga₂O₄ at 1.6 Å (the cut goes through a plane of O₄, and leaves it partly filled, with O)", "on_the_relaxed_bare_face": "each element's outermost atom lies at a depth of 0.0 Å for O, 0.7 Å for Gd and 0.7 Å for Ga", "hse06_gap_eV": 5.2, "r2scan_rvv10_gap_without_spin_orbit_coupling_eV": 4.09, "spin_orbit_coupling_included": true, "bare_ionisation_energy_eV": 6.67, "bare_electron_affinity_eV": 1.47}, "film": {"formula": "AgAlSe2", "space_group": "I-42d", "lattice_lengths_A": [5.976, 5.976, 10.875], "face": "(101)", "cells_in_the_ending": 1, "outer_planes_before_relaxing": "Se, Al at 0.5 Å, Se at 1.1 Å, Al at 1.8 Å", "on_the_relaxed_bare_face": "each element's outermost atom lies at a depth of 0.0 Å for Se, 1.1 Å for Al and 3.0 Å for Ag", "note": "The lattice lengths are the unstrained crystal's, and the bare levels the strained film's.", "hse06_gap_eV": 2.31, "r2scan_rvv10_gap_without_spin_orbit_coupling_eV": 1.78, "spin_orbit_coupling_included": true, "bare_ionisation_energy_eV": 6.36, "bare_electron_affinity_eV": 4.05}, "fit": "3 cells of AgAlSe₂(101) on 1 of Gd₃Ga₅O₁₂(110), with [13-1] along [1-1-1], in 107.3 Å² and 296 atoms; the film is strained by −0.7% and −2.8% in the plane and +2.0% along its normal", "values": {"valence_offset_eV": 2.55, "conduction_offset_eV": -0.34, "work_of_separation_J_per_m2": 1.69, "shortest_distance_across_A": 1.75, "interface_dipole_eV": 2.24, "alignment": "straddling (type I), with the lower conduction edge in AgAlSe₂ and the higher valence edge in AgAlSe₂"}, "standard_errors": {}, "definitions": {"valence_offset_eV": "The film's valence edge less the substrate's.", "conduction_offset_eV": "The film's conduction edge less the substrate's.", "work_of_separation_J_per_m2": "The energy to part the interface into two relaxed slabs, with the film still strained.", "shortest_distance_across_A": "The shortest distance between an atom of the substrate and one of the film.", "interface_dipole_eV": "How far joining raises the film's levels against the substrate's, from where a common vacuum level puts them."}, "search": ["the learned potential PET-MAD, with D3's dispersion, relaxed 64 placings of 2 pairs of endings, and has a work of separation of 1.68 J/m² for this one", "Gd₃Ga₅O₁₂ ends, before relaxing and in one cell of its face, in O, GdGa at 0.4 Å, O₃ at 0.9 Å, Gd₂Ga₂O₄ at 1.6 Å (the cut goes through a plane of O₄, and leaves it partly filled, with O)", "AgAlSe₂ ends, before relaxing and in one cell of its face, in Se, Al at 0.5 Å, Se at 1.1 Å, Al at 1.8 Å", "the potential has no spin, and was given Y in place of Gd"], "other_endings": ["in the same DFT with AgAlSe₂ ending in Ag, Se at 0.7 Å, Ag at 1.3 Å, Se at 2.2 Å, which ranks 0.78 J/m² behind: valence offset +1.71 eV, conduction offset −1.18 eV, dipole +1.17 eV and work of separation 0.90 J/m², with a bare ionisation energy of 6.13 eV for AgAlSe₂ and Ag–O nearest across (its joined cell's furthest atom, of Ag, moved 1.81 Å; less sure, for a rearranged joined cell and the start of a reaction or of mixing)"], "bonding": "shortest distance across 1.75 Å (Al–O, the film's atom first); contacts within 1.17 times their covalent radii and 0.7 Å of both atoms' shortest: Al–O 4.7 per nm² at 1.75–1.93 Å, Se–Ga 2.8 per nm² at 2.34–2.51 Å, Se–Gd 3.7 per nm² at 2.97–3.36 Å", "structure": {"cell_A": [[10.67, 0.0, 0.0], [-3.557, 10.06, 0.0], [0.0, 0.0, 57.6]], "symbols": "O Gd Ga O O O Gd Gd Ga Ga O O O O O O O O Ga Ga Ga Ga O O O O O O O O Gd Gd Ga Ga O O O O Gd Gd Ga Ga O O O O Gd Gd Ga Ga O O O O O O O O Ga Ga Ga Ga O O O O O O O O Gd Gd Ga Ga O O O O Gd Gd Ga Ga O O O O Gd Gd Ga Ga O O O O O O O O Ga Ga Ga Ga O O O O O O O O Gd Gd Ga Ga O O O O Gd Gd Ga Ga O O O O Gd Gd Ga Ga O O O O O O O O Ga Ga Ga Ga O O O O O O O O Gd Gd Ga Ga O O O O Gd Gd Ga Ga O O O O Gd Gd Ga Ga O O O O O O O O Ga Ga Ga Ga O O O O O O O O Gd Gd Ga Ga O O O Gd Ga O Ag Se Ag Se Al Se Al Se Ag Se Ag Se Al Se Al Se Ag Se Ag Se Al Se Al Se Ag Se Ag Se Al Se Al Se Ag Se Ag Se Al Se Al Se Ag Se Ag Se Al Se Al Se Ag Se Ag Se Al Se Al Se Ag Se Ag Se Al Se Al Se Ag Se Ag Se Al Se Al Se Ag Se Ag Se Al Se Al Se Ag Se Ag Se Al Se Al Se Ag Se Ag Se Al Se Al Se", "substrate_atoms": 200, "positions_from_the_learned_potential_A": [[2.56, 2.53, 7.24], [6.32, 5.04, 7.94], [4.1, 2.23, 7.95], [5.38, 1.04, 8.05], [2.32, 5.17, 8.31], [-0.43, 5.06, 8.24], [0.99, 3.29, 8.53], [0.98, 6.77, 8.78], [4.29, 8.15, 8.92], [8.16, 1.79, 8.86], [9.82, 1.32, 8.51], [2.63, 8.53, 8.59], [7.59, 6.22, 9.0], [4.85, 3.75, 8.87], [4.89, 6.44, 8.91], [7.63, 3.52, 8.86], [0.24, 8.87, 9.48], [1.49, 1.21, 9.6], [-0.01, 0.18, 9.87], [-1.66, 5.09, 9.68], [3.52, 5.0, 9.73], [1.76, 10.02, 9.6], [7.11, 1.03, 10.11], [5.54, 8.97, 9.91], [2.28, 3.66, 10.5], [-0.49, 6.43, 10.56], [-0.56, 3.7, 10.57], [2.34, 6.36, 10.63], [-2.67, 8.69, 10.77], [4.42, 1.46, 10.77], [6.35, 6.92, 10.81], [6.22, 3.09, 10.85], [2.61, 1.88, 10.85], [-0.85, 8.24, 10.78], [4.83, 4.97, 11.23], [7.64, 5.02, 11.28], [2.27, 9.33, 11.52], [10.12, 0.77, 11.6], [0.89, 5.03, 11.91], [7.97, 0.0, 12.01], [2.67, 7.58, 11.95], [9.74, 2.55, 11.94], [4.48, 7.76, 12.29], [7.96, 2.33, 12.34], [-0.49, 8.73, 12.55], [2.25, 1.33, 12.58], [4.44, 0.62, 12.97], [-2.65, 9.42, 13.02], [8.01, 5.63, 12.98], [4.44, 4.42, 12.97], [5.45, 2.86, 13.01], [7.01, 7.2, 13.0], [0.12, 3.26, 13.26], [1.66, 6.8, 13.26], [-0.87, 5.91, 13.36], [2.65, 4.15, 13.36], [5.8, 9.47, 13.85], [6.64, 0.59, 13.85], [7.11, 2.51, 14.09], [1.78, 2.51, 14.09], [5.34, 7.54, 14.09], [0.0, 7.54, 14.09], [4.87, 5.62, 14.32], [7.58, 4.44, 14.32], [0.87, 9.18, 14.81], [0.91, 0.88, 14.81], [3.43, 1.77, 14.91], [-1.66, 8.29, 14.91], [8.77, 2.18, 15.14], [3.68, 7.88, 15.14], [-0.89, 4.4, 15.17], [2.67, 5.66, 15.17], [2.67, 9.43, 15.17], [9.78, 0.63, 15.17], [0.47, 6.38, 15.63], [1.31, 3.68, 15.63], [6.21, 7.36, 15.87], [6.24, 2.7, 15.87], [2.67, 0.0, 16.26], [6.22, 5.03, 16.26], [-2.67, 7.54, 16.26], [4.45, 2.51, 16.26], [8.42, 5.79, 16.66], [4.03, 4.27, 16.66], [9.42, 0.05, 16.89], [3.03, 10.01, 16.89], [4.45, 8.17, 17.35], [8.0, 1.89, 17.35], [0.89, 3.14, 17.35], [0.89, 6.92, 17.35], [2.69, 6.48, 17.39], [-0.91, 3.58, 17.39], [4.08, 1.31, 17.62], [-2.3, 8.75, 17.62], [1.25, 1.37, 17.71], [0.52, 8.69, 17.71], [7.24, 3.95, 18.21], [5.21, 6.11, 18.21], [3.56, 5.03, 18.44], [5.34, 0.0, 18.44], [0.0, 0.0, 18.44], [-1.78, 5.03, 18.44], [-0.12, 6.11, 18.68], [1.9, 3.95, 18.68], [5.86, 8.69, 19.17], [6.59, 1.37, 19.17], [3.03, 8.75, 19.26], [9.42, 1.31, 19.26], [4.43, 3.58, 19.5], [8.02, 6.48, 19.5], [2.67, 1.89, 19.53], [-0.89, 8.17, 19.53], [6.22, 6.92, 19.53], [6.22, 3.14, 19.53], [-2.3, 10.01, 19.99], [4.08, 0.05, 19.99], [-1.31, 4.27, 20.22], [3.09, 5.79, 20.22], [8.0, 0.0, 20.62], [0.89, 5.03, 20.62], [-0.89, 2.51, 20.62], [2.67, 7.54, 20.62], [0.91, 2.7, 21.01], [0.87, 7.36, 21.01], [6.64, 3.68, 21.25], [5.8, 6.38, 21.25], [8.0, 5.66, 21.71], [4.45, 4.4, 21.71], [4.45, 0.63, 21.71], [-2.67, 9.43, 21.71], [-1.66, 7.88, 21.74], [3.43, 2.18, 21.74], [3.68, 8.29, 21.98], [8.77, 1.77, 21.98], [6.24, 0.88, 22.07], [6.21, 9.18, 22.07], [2.25, 4.44, 22.56], [-0.47, 5.62, 22.56], [0.0, 7.54, 22.8], [5.34, 7.54, 22.8], [1.78, 2.51, 22.8], [7.11, 2.51, 22.8], [1.31, 0.59, 23.03], [0.47, 9.47, 23.03], [7.98, 4.15, 23.52], [4.46, 5.91, 23.52], [6.99, 6.8, 23.62], [5.46, 3.26, 23.62], [1.65, 7.24, 23.9], [0.11, 2.85, 23.89], [2.68, 9.39, 23.84], [9.77, 0.64, 23.84], [-0.88, 4.42, 23.92], [2.64, 5.7, 23.86], [7.6, 1.31, 24.3], [4.85, 8.7, 24.37], [2.62, 2.29, 24.58], [-0.85, 7.76, 24.58], [6.25, 5.04, 24.92], [-0.9, 10.04, 24.9], [4.39, 2.54, 24.9], [-2.63, 7.51, 24.94], [4.86, 0.77, 25.2], [-3.07, 9.26, 25.33], [2.24, 5.08, 25.55], [-0.54, 5.03, 25.63], [0.87, 3.14, 26.13], [0.89, 6.86, 26.27], [4.45, 8.15, 26.09], [8.01, 1.9, 25.99], [9.78, 1.36, 26.08], [2.65, 8.62, 26.17], [7.59, 6.38, 26.31], [4.81, 3.77, 26.2], [4.85, 6.4, 26.46], [7.54, 3.62, 26.32], [0.15, 9.05, 26.94], [1.63, 0.99, 26.97], [7.11, 10.0, 27.03], [-1.8, 5.1, 27.21], [3.5, 4.96, 26.99], [5.29, 0.12, 26.89], [7.03, 0.97, 27.28], [5.46, 8.96, 27.45], [2.46, 3.42, 27.69], [-0.74, 6.66, 27.85], [-0.66, 3.61, 27.75], [2.34, 6.14, 28.03], [-2.81, 8.84, 28.44], [4.68, 1.48, 28.04], [6.3, 6.75, 28.25], [6.11, 3.3, 28.05], [2.88, 1.73, 28.18], [-0.96, 8.39, 28.29], [4.65, 4.91, 28.72], [7.46, 5.03, 28.53], [10.04, 0.89, 29.27], [7.93, 0.11, 29.05], [9.6, 2.77, 29.24], [7.68, 2.35, 29.5], [-0.57, 7.11, 49.74], [1.8, 7.28, 50.36], [1.07, 9.35, 49.03], [2.09, 4.03, 48.43], [2.09, 6.44, 48.17], [3.05, 0.48, 47.36], [4.33, 9.48, 46.69], [0.64, 6.76, 46.26], [0.56, 9.22, 45.35], [3.04, 9.81, 44.71], [1.59, 5.65, 44.06], [-0.8, 9.75, 43.16], [3.79, 8.72, 42.72], [-0.0, 6.18, 42.04], [0.04, 8.45, 41.35], [2.29, 9.09, 40.91], [1.02, 4.85, 40.01], [3.5, 5.44, 39.36], [3.24, 7.98, 38.72], [-0.34, 5.38, 37.82], [-0.49, 7.7, 37.38], [1.65, 8.51, 36.69], [5.25, 0.73, 36.01], [2.75, 4.71, 35.57], [2.26, 7.19, 34.45], [3.85, 1.07, 34.07], [-1.08, 7.27, 33.25], [1.21, 7.54, 32.11], [1.15, 9.82, 32.28], [2.38, 3.82, 30.97], [3.16, 5.57, 29.47], [2.97, 0.08, 30.08], [4.18, 3.75, 49.74], [6.55, 3.92, 50.36], [5.81, 5.99, 49.03], [6.83, 0.68, 48.43], [6.83, 3.09, 48.17], [4.24, 7.18, 47.36], [-1.6, 6.13, 46.69], [5.39, 3.4, 46.26], [5.3, 5.87, 45.35], [7.78, 6.46, 44.71], [6.33, 2.29, 44.06], [3.94, 6.4, 43.16], [8.53, 5.37, 42.72], [4.74, 2.82, 42.04], [4.78, 5.1, 41.35], [7.03, 5.73, 40.91], [5.76, 1.49, 40.01], [8.25, 2.09, 39.36], [7.98, 4.63, 38.72], [4.4, 2.02, 37.82], [4.26, 4.35, 37.38], [6.39, 5.16, 36.69], [6.43, 7.43, 36.01], [7.49, 1.36, 35.57], [7.41, 3.87, 34.54], [4.98, 7.67, 34.14], [3.52, 3.62, 33.31], [5.91, 4.38, 32.36], [5.82, 6.79, 32.09], [6.87, 0.68, 31.77], [7.41, 2.96, 31.18], [4.25, 7.53, 30.4], [8.92, 0.4, 49.74], [0.62, 0.57, 50.36], [-0.12, 2.64, 49.03], [8.02, 7.38, 48.43], [-2.65, 9.8, 48.17], [8.98, 3.83, 47.36], [3.14, 2.77, 46.69], [10.13, 0.05, 46.26], [-0.63, 2.51, 45.35], [1.85, 3.11, 44.71], [-3.16, 9.0, 44.06], [8.68, 3.04, 43.16], [2.61, 2.02, 42.72], [5.92, 9.53, 42.04], [9.53, 1.75, 41.35], [1.1, 2.38, 40.91], [6.95, 8.2, 40.01], [-1.24, 8.79, 39.36], [2.05, 1.27, 38.72], [5.59, 8.73, 37.82], [9.0, 1.0, 37.38], [0.46, 1.8, 36.69], [0.51, 4.08, 36.01], [-1.99, 8.06, 35.57], [1.28, 0.42, 34.58], [-0.69, 4.55, 34.09], [8.87, 0.17, 33.63], [0.22, 1.07, 32.31], [0.39, 3.44, 32.25], [7.82, 7.61, 31.22], [-3.0, 9.8, 30.12], [-1.31, 4.39, 30.91]], "relaxed_positions_A": [[2.56, 2.53, 7.24], [6.32, 5.04, 7.94], [4.1, 2.23, 7.95], [5.38, 1.04, 8.05], [2.32, 5.17, 8.31], [-0.43, 5.06, 8.24], [0.99, 3.29, 8.53], [0.98, 6.77, 8.78], [4.29, 8.15, 8.92], [8.16, 1.79, 8.86], [9.82, 1.32, 8.51], [2.63, 8.53, 8.59], [7.59, 6.22, 9.0], [4.85, 3.75, 8.87], [4.89, 6.44, 8.91], [7.63, 3.52, 8.86], [0.24, 8.87, 9.48], [1.49, 1.21, 9.6], [-0.01, 0.18, 9.87], [-1.66, 5.09, 9.68], [3.52, 5.0, 9.73], [1.76, 10.02, 9.6], [7.11, 1.03, 10.11], [5.54, 8.97, 9.91], [2.28, 3.66, 10.5], [-0.49, 6.43, 10.56], [-0.56, 3.7, 10.57], [2.34, 6.36, 10.63], [-2.67, 8.69, 10.77], [4.42, 1.46, 10.77], [6.35, 6.92, 10.81], [6.22, 3.09, 10.85], [2.61, 1.88, 10.85], [-0.85, 8.24, 10.78], [4.83, 4.97, 11.23], [7.64, 5.02, 11.28], [2.27, 9.33, 11.52], [10.12, 0.77, 11.6], [0.89, 5.03, 11.91], [7.97, 0.0, 12.01], [2.67, 7.58, 11.95], [9.74, 2.55, 11.94], [4.48, 7.76, 12.29], [7.96, 2.33, 12.34], [-0.49, 8.73, 12.55], [2.25, 1.33, 12.58], [4.44, 0.62, 12.97], [-2.65, 9.42, 13.02], [8.01, 5.63, 12.98], [4.44, 4.42, 12.97], [5.45, 2.86, 13.01], [7.01, 7.2, 13.0], [0.12, 3.26, 13.26], [1.66, 6.8, 13.26], [-0.87, 5.91, 13.36], [2.65, 4.15, 13.36], [5.8, 9.47, 13.85], [6.64, 0.59, 13.85], [7.11, 2.51, 14.09], [1.78, 2.51, 14.09], [5.34, 7.54, 14.09], [0.0, 7.54, 14.09], [4.87, 5.62, 14.32], [7.58, 4.44, 14.32], [0.87, 9.18, 14.81], [0.91, 0.88, 14.81], [3.43, 1.77, 14.91], [-1.66, 8.29, 14.91], [8.77, 2.18, 15.14], [3.68, 7.88, 15.14], [-0.89, 4.4, 15.17], [2.67, 5.66, 15.17], [2.67, 9.43, 15.17], [9.78, 0.63, 15.17], [0.47, 6.38, 15.63], [1.31, 3.68, 15.63], [6.21, 7.36, 15.87], [6.24, 2.7, 15.87], [2.67, 0.0, 16.26], [6.22, 5.03, 16.26], [-2.67, 7.54, 16.26], [4.45, 2.51, 16.26], [8.42, 5.79, 16.66], [4.03, 4.27, 16.66], [9.42, 0.05, 16.89], [3.03, 10.01, 16.89], [4.45, 8.17, 17.35], [8.0, 1.89, 17.35], [0.89, 3.14, 17.35], [0.89, 6.92, 17.35], [2.69, 6.48, 17.39], [-0.91, 3.58, 17.39], [4.08, 1.31, 17.62], [-2.3, 8.75, 17.62], [1.25, 1.37, 17.71], [0.52, 8.69, 17.71], [7.24, 3.95, 18.21], [5.21, 6.11, 18.21], [3.56, 5.03, 18.44], [5.34, 0.0, 18.44], [0.0, 0.0, 18.44], [-1.78, 5.03, 18.44], [-0.12, 6.11, 18.68], [1.9, 3.95, 18.68], [5.86, 8.69, 19.17], [6.59, 1.37, 19.17], [3.03, 8.75, 19.26], [9.42, 1.31, 19.26], [4.43, 3.58, 19.5], [8.02, 6.48, 19.5], [2.67, 1.89, 19.53], [-0.89, 8.17, 19.53], [6.22, 6.92, 19.53], [6.22, 3.14, 19.53], [-2.3, 10.01, 19.99], [4.08, 0.05, 19.99], [-1.31, 4.27, 20.22], [3.09, 5.79, 20.22], [8.0, 0.0, 20.62], [0.89, 5.03, 20.62], [-0.89, 2.51, 20.62], [2.67, 7.54, 20.62], [0.91, 2.7, 21.01], [0.87, 7.36, 21.01], [6.64, 3.68, 21.25], [5.8, 6.38, 21.25], [8.0, 5.66, 21.71], [4.45, 4.4, 21.71], [4.45, 0.63, 21.71], [-2.67, 9.43, 21.71], [-1.66, 7.88, 21.74], [3.43, 2.18, 21.74], [3.68, 8.29, 21.98], [8.77, 1.77, 21.98], [6.24, 0.88, 22.07], [6.21, 9.18, 22.07], [2.25, 4.44, 22.56], [-0.47, 5.62, 22.56], [0.0, 7.54, 22.8], [5.34, 7.54, 22.8], [1.78, 2.51, 22.8], [7.11, 2.51, 22.8], [1.31, 0.59, 23.03], [0.47, 9.47, 23.03], [7.98, 4.15, 23.52], [4.46, 5.91, 23.52], [6.99, 6.8, 23.62], [5.46, 3.26, 23.62], [1.65, 7.23, 23.9], [0.11, 2.86, 23.89], [2.68, 9.39, 23.86], [9.78, 0.64, 23.87], [-0.88, 4.43, 23.93], [2.64, 5.69, 23.87], [7.59, 1.33, 24.32], [4.86, 8.68, 24.39], [2.62, 2.3, 24.57], [-0.86, 7.75, 24.57], [6.24, 5.04, 24.96], [-0.9, 10.04, 24.93], [4.39, 2.55, 24.9], [-2.63, 7.51, 24.96], [4.86, 0.78, 25.22], [-3.09, 9.26, 25.36], [2.26, 5.06, 25.56], [-0.55, 5.04, 25.64], [0.88, 3.14, 26.16], [0.9, 6.86, 26.3], [4.46, 8.14, 26.11], [8.01, 1.9, 26.02], [9.77, 1.36, 26.12], [2.66, 8.63, 26.2], [7.6, 6.39, 26.34], [4.79, 3.75, 26.23], [4.84, 6.39, 26.48], [7.54, 3.62, 26.34], [0.14, 9.05, 26.96], [1.63, 1.0, 26.99], [7.11, 9.99, 27.06], [-1.8, 5.12, 27.24], [3.51, 4.95, 27.03], [5.29, 0.12, 26.91], [7.02, 0.99, 27.31], [5.46, 8.97, 27.47], [2.48, 3.41, 27.74], [-0.75, 6.66, 27.88], [-0.68, 3.61, 27.77], [2.34, 6.14, 28.06], [-2.81, 8.85, 28.47], [4.67, 1.44, 28.08], [6.3, 6.77, 28.35], [6.1, 3.28, 28.11], [2.86, 1.71, 28.24], [-0.96, 8.4, 28.35], [4.64, 4.93, 28.76], [7.48, 5.02, 28.56], [10.04, 0.9, 29.28], [7.91, 0.1, 29.12], [9.6, 2.79, 29.29], [7.7, 2.36, 29.59], [-0.57, 7.13, 49.82], [1.8, 7.3, 50.44], [1.06, 9.37, 49.11], [2.09, 4.05, 48.52], [2.08, 6.46, 48.25], [3.05, 0.5, 47.44], [4.32, 9.5, 46.77], [0.64, 6.78, 46.34], [0.55, 9.24, 45.44], [3.03, 9.83, 44.79], [1.58, 5.66, 44.15], [-0.81, 9.77, 43.25], [3.79, 8.74, 42.8], [-0.01, 6.2, 42.12], [0.04, 8.47, 41.44], [2.28, 9.1, 41.0], [1.02, 4.87, 40.09], [3.5, 5.46, 39.45], [3.23, 8.0, 38.81], [-0.34, 5.4, 37.91], [-0.49, 7.72, 37.46], [1.64, 8.53, 36.78], [5.24, 0.75, 36.09], [2.75, 4.73, 35.65], [2.24, 7.22, 34.53], [3.83, 1.1, 34.18], [-1.16, 7.24, 33.32], [1.14, 7.57, 32.21], [1.19, 9.84, 32.46], [2.39, 3.8, 31.02], [3.14, 5.58, 29.51], [2.96, 0.08, 30.13], [4.17, 3.77, 49.82], [6.54, 3.94, 50.44], [5.8, 6.01, 49.11], [6.83, 0.7, 48.52], [6.83, 3.11, 48.25], [4.23, 7.2, 47.44], [-1.61, 6.15, 46.77], [5.38, 3.42, 46.34], [5.29, 5.89, 45.44], [7.78, 6.48, 44.79], [6.32, 2.31, 44.15], [3.94, 6.42, 43.25], [8.53, 5.39, 42.8], [4.73, 2.84, 42.12], [4.78, 5.12, 41.44], [7.02, 5.75, 41.0], [5.76, 1.51, 40.09], [8.24, 2.11, 39.45], [7.97, 4.64, 38.81], [4.4, 2.04, 37.91], [4.25, 4.37, 37.46], [6.38, 5.18, 36.78], [6.43, 7.45, 36.09], [7.49, 1.38, 35.65], [7.38, 3.89, 34.63], [4.97, 7.69, 34.21], [3.51, 3.67, 33.38], [5.92, 4.4, 32.42], [5.8, 6.82, 32.16], [6.87, 0.71, 31.87], [7.45, 2.99, 31.26], [4.19, 7.53, 30.49], [8.91, 0.42, 49.82], [0.61, 0.59, 50.44], [-0.12, 2.66, 49.11], [8.01, 7.4, 48.52], [-2.66, 9.82, 48.25], [8.97, 3.85, 47.44], [3.14, 2.79, 46.77], [10.12, 0.07, 46.34], [-0.63, 2.53, 45.44], [1.85, 3.13, 44.79], [-3.16, 9.02, 44.15], [8.68, 3.06, 43.25], [2.6, 2.04, 42.8], [5.92, 9.55, 42.12], [9.52, 1.77, 41.44], [1.1, 2.4, 41.0], [6.94, 8.22, 40.09], [-1.24, 8.81, 39.45], [2.04, 1.29, 38.81], [5.58, 8.75, 37.91], [8.99, 1.02, 37.46], [0.46, 1.82, 36.78], [0.5, 4.1, 36.09], [-2.0, 8.08, 35.65], [1.22, 0.44, 34.65], [-0.69, 4.53, 34.16], [8.89, 0.18, 33.74], [0.2, 1.08, 32.34], [0.4, 3.45, 32.3], [7.77, 7.63, 31.24], [-3.0, 9.83, 30.13], [-1.28, 4.42, 30.95]], "largest_force_eV_per_A": 0.051}, "notes_on_the_results": {"warnings": ["Gd₃Ga₅O₁₂'s bare levels, and so the dipole, are those of its partly filled plane, and may be far from a real surface's. So may the line-up, where the crystals hardly bond.", "The joined cell has rearranged, moving an atom of Al in AgAlSe₂ by 1.8 Å, and another search could end elsewhere.", "The crystals have begun to react or mix, and the values include that. These atoms have lost at least half of their shortest bonds to their own crystal, and are bonded to the other: 1 O of Gd₃Ga₅O₁₂ (from Ga to Al)."]}, "run_times": ["structure search with the learned potential PET-MAD and D3 (296 atoms): 1,612 s on 16 vCPUs (AMD EPYC).", "r²SCAN+rVV10 potentials and edges of a bulk crystal in our DFT code (80 atoms): 51 s on 16 vCPUs (Intel Xeon).", "HSE06 band edges of a bulk crystal in our DFT code (80 atoms): 494 s on 60 vCPUs (AMD EPYC).", "r²SCAN+rVV10 potentials and edges of a bulk crystal in our DFT code (8 atoms): 6 s on 16 vCPUs (AMD EPYC).", "HSE06 band edges of a bulk crystal in our DFT code (8 atoms): 9 s on 16 vCPUs (AMD EPYC).", "r²SCAN+rVV10 relaxation of a slab in our DFT code, 3 runs (296 atoms): 5,627 to 9,611 s each on 60 vCPUs (Intel Xeon).", "r²SCAN+rVV10 single point of a slab in our DFT code, 2 runs (296 atoms): 2,848 to 4,267 s each on 60 vCPUs (Intel Xeon).", "r²SCAN+rVV10 relaxation of a slab in our DFT code (200 atoms): 2,128 s on 16 vCPUs (AMD EPYC).", "r²SCAN+rVV10 single point of a slab in our DFT code (200 atoms): 963 s on 16 vCPUs (Intel Xeon).", "r²SCAN+rVV10 relaxation of a slab in our DFT code, 2 runs (96 atoms): 239 to 420 s each on 16 vCPUs (AMD EPYC, Intel Xeon).", "r²SCAN+rVV10 single point of a slab in our DFT code, 2 runs (96 atoms): 50 to 73 s each on 16 vCPUs (AMD EPYC)."]}